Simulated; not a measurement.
{"formula": "LiBa3US6", "space_group": "R-3c", "property": "effective masses", "method": {"name": "r²SCAN+rVV10 without spin–orbit coupling or phonons, as the bare bands' conductivity masses, averaged over each edge's carriers at 300 K", "program": "The DFT code and BoltzTraP2 26.3.1"}, "notes": ["A carrier's mass is the harmonic mean over directions.", "The distance to the next band is the least at one k-point, among the states within 0.1 eV of the edge.", "The moments are held in their order, which a real crystal may have lost at 300 K. Another order, even of nearly the same energy, can halve or double a heavy mass.", "Values are capped at 50 mₑ. A heavier mass is only rough, and the interpolation's noise can make it far too light.", "In reality an actinide's 5f bands are much changed by spin–orbit coupling and by correlation, which are left out, so the figures for any edge that is made of them are only a rough guide.", "Coordinates of k are in the reciprocal axes of the conventional cell.", "The remaining notes are on the crystal's structure and ground state.", "A partly filled 5f shell has several states in r²SCAN, and a calculation can end in one that is up to 0.1 eV per atom above the lowest, with another gap and another ranking of the magnetic orders.", "The ground state's moments on uranium are the spins alone, without the orbital moments that spin–orbit coupling brings. The real moments on uranium, and their order, may be quite different, or they may vanish.", "r²SCAN puts the filled 5f levels of uranium too high and the empty ones too low, so the real gap may be much wider than r²SCAN's.", "With spin–orbit coupling a gap in r²SCAN+rVV10 is usually too narrow, so it needn't be nearer the real one than the gap without.", "r²SCAN+rVV10 can choose the wrong magnetic order, or give one to a crystal that really has none."], "caution": "Some of these results are doubtful; see the notes after them.", "values": {"electron_mass_mₑ": 4.0, "electron_masses_by_direction_mₑ": {"in the ab plane": 4.0, "along c": 3.9}, "electron_density_of_states_mass_mₑ": 7.4, "effective_density_of_conduction_states_at_300_K_per_cm3": 5e+20, "conduction_bottom_at": "zone-boundary point k = (0.5, 0.5, 0)", "distance_to_the_next_conduction_band_of_its_spin_eV": 0.0, "hole_mass_mₑ": "over 50", "hole_masses_by_direction_mₑ": {"in the ab plane": "over 50", "along c": "over 50"}, "hole_density_of_states_mass_mₑ": 25, "effective_density_of_valence_states_at_300_K_per_cm3": 3.1e+21, "valence_top_at": "zone-boundary point k = (0, 1, 0.5)", "distance_to_the_next_valence_band_of_its_spin_eV": 0.47}, "structure": {"cell": {"a": 12.207, "c": 13.884}, "sites": [["Li", "6a", 0, 0, 0.25], ["Ba", "18e", 0.3741, 0, 0.25], ["U", "6b", 0, 0, 0], ["S", "36f", 0.0261, 0.1835, 0.3884]], "relaxed_in": "r²SCAN+rVV10", "starting_structure": "a guess, made by putting other elements into another crystal's structure, and relaxing or resizing it with learned potentials"}, "ground_state": {"method": "r²SCAN+rVV10", "program": "dft", "energy_above_hull_meV_per_atom": 0, "magnetic_order": "antiferromagnetic"}, "notes_on_the_results": {"notes": ["The valence band comes within 0.02 eV of its top at the zone-boundary point k = (0.5, 0.5, 0) too.", "Holes, whose edge lies at the zone-boundary point k = (0, 1, 0.5): 13000 mₑ in the ab plane and 23000 along c, with a harmonic mean of 15000. Their band comes within 0.02 eV of that edge at the zone-boundary point k = (0.5, 0.5, 0), where the gap counts as direct. Their density-of-states mass, with all bands and valleys, is 24.8 mₑ. At the edge's own wavevector, the next band of its spin lies 0.62 eV lower. Among the states within 0.1 eV of the edge, that vertical distance falls to about 0.47 eV.", "The gap of these bands, 1.49 eV, is well under HSE06's, 2.70, so their edges may be other states than the real ones, or have other shapes."], "on_the_method": {"known_error": "We have no test on magnets or on bands as narrow as its electrons' and holes', whose masses depend strongly on the functional, and whose real carriers often hop as small polarons."}}, "run_times": {"this_property": ["r²SCAN+rVV10 single point with band energies, 6 runs (22 atoms, 80 k-points, spin-polarised): from 30 s (bands at 1 k-point) to 3.5 min (bands at 320 k-points) on 16 vCPUs, summing to 10 min.", "BoltzTraP2, band interpolation and Boltzmann transport (22 atoms, 22 bands, 419 irreducible k-points): 5 s on 4 vCPUs (AMD EPYC).", "Together these used 2.7 vCPU-hours."]}}